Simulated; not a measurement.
{"material": "R-3m Pt₃Te₄(0001) on Pnma SrZnO₂(001)", "family": "metals on semiconductors and insulators", "design": {"substrate": "SrZnO2", "film": "Pt3Te4", "fit": 1}, "method": "One abrupt interface between two stoichiometric slabs in vacuum, at 0 K, with the film strained to the substrate. Each crystal was relaxed beforehand in r²SCAN+rVV10 in VASP. The learned potential PET-MAD ranked its faces and endings, and with D3 chose the arrangement, and but for a ferromagnet set the film's thinning and inner displacements and each slab's far face, which DFT holds as they are. r²SCAN+rVV10 in our DFT code (PAW, 480 eV, dipole correction) relaxed up to 6 Å on each side of the interface, and the same atoms of each slab alone, for up to three pairs of endings. The values are those of the pair with the highest work of separation less what its two cuts cost in the potential. Band edges are those of the unstrained bulk crystals in HSE06, plus any spin–orbit shift from r²SCAN in VASP, lined up by the atoms' potentials in each slab's middle, and followed to the interface along any field there.", "check_against_measurements": {"summary": "The barriers were compared with published measurements on 249 pairs, whatever face was measured and with a pair's two barriers related by its measured gap, and were 0.45 eV off for electrons and 0.53 for holes (root mean square), with the largest misses on wide gaps. Their differences between two substrates under one metal beat predicting none, though for electrons only narrowly without the gaps of over 5 eV, but those between two metals on one substrate didn't: they were 0.44 eV off against 0.38, though 70% of those measured at 0.2 eV or more had the right sign. The works were compared with those of 62 pairs, mostly from liquid drops on ceramics or glass and then raised by 28% (the median by which the solid metals' calculated surface energies exceed their liquids' measured surface tensions), and were 0.76 J/m² too high on average, most of all on nitrides, SiC and diamond, and their differences were worse than predicting none (1.04 against 0.54 J/m²). The dipole is unchecked. Where two metals' barriers were calculated to differ by 0.65 eV or more, the measured difference was typically a third of that, so a ranking of metals is the calculation's, and may not hold in real contacts. The 25 electron barriers that were calculated at 0.6 eV or less, with 1.5 eV or more for holes, were 0.5 eV too low on average. About a fifth of the library was added after this comparison: most of its magnets, ordered alloys and semimetals, every crystal of over 24 atoms, and those with Pr, Nd or a noble gas. Eleven electron barriers with those metals, seven of them Cr's, were then 0.77 eV off, or 0.43 without Cr on BN, which was 2.2 eV too low. Three more were stopped unfinished.", "properties": {"electron barrier": {"bar": "missed, with an error in a change of substrate of 0.63 eV, against a bar of 0.40 and 1.31 for predicting no change", "least_change_taken_as_resolved": "0.65 eV"}, "hole barrier": {"bar": "missed, with an error in a change of substrate of 0.80 eV, against a bar of 0.40 and 1.71 for predicting no change", "least_change_taken_as_resolved": "0.8 eV"}}, "failed": {"a barrier's change between two metals on one substrate": "an error of 0.44 eV, against a bar of 0.40 and 0.38 for predicting no change", "work of separation": "an error in a change of 1.04 J/m², against a bar of 0.45 and 0.54 for predicting no change"}}, "known_limit": "Against measurements of liquid metals on crystals with a gap, this method's works of separation did worse than predicting no change. They are those of ideal, clean faces, and can be many times the measured ones, above all on diamond, SiC and nitrides. Where a line on other endings gives only their values, their warnings weren't printed. Such an ending may have a field, charge in its bands, next to no gap or rearranged atoms, as about half of those in a test of junctions did.", "warnings": ["Nothing tests whether the two crystals would react, or whether this interface could be grown. Other faces, endings or oxygen contents can give very different values."], "substrate": {"formula": "SrZnO2", "space_group": "Pnma", "lattice_lengths_A": [5.791, 3.333, 11.318], "face": "(001)", "cells_in_the_ending": 1, "outer_planes_before_relaxing": "O, SrZn at 1.0 Å, O₂ at 2.4 Å", "hse06_gap_eV": 3.86, "spin_orbit_coupling_included": true, "bare_ionisation_energy_eV": 6.43, "bare_electron_affinity_eV": 2.58}, "film": {"formula": "Pt3Te4", "space_group": "R-3m", "lattice_lengths_A": [3.997, 3.997, 36.232], "face": "(0001)", "cells_in_the_ending": 1, "outer_planes_before_relaxing": "Te, Pt at 1.2 Å, Pt at 2.7 Å", "bare_work_function_eV": 4.7}, "fit": "3 cells of Pt₃Te₄(0001) on 2 of SrZnO₂(001), with [1-100] along [010], in 38.6 Å² and 85 atoms; the film is strained by −3.4% and −3.7% in the plane and +5.8% along its normal", "values": {"electron_barrier_eV": 1.94, "hole_barrier_eV": 1.92, "work_of_separation_J_per_m2": 0.62, "shortest_distance_across_A": 2.95, "interface_dipole_eV": 0.19}, "standard_errors": {"electron_barrier_eV": 0.13, "hole_barrier_eV": 0.13, "interface_dipole_eV": 0.09, "shortest_distance_across_A": 0.02}, "definitions": {"electron_barrier_eV": "The substrate's conduction edge less the Fermi level.", "hole_barrier_eV": "The Fermi level less the substrate's valence edge.", "work_of_separation_J_per_m2": "The energy to part the interface into two relaxed slabs, with the film still strained.", "shortest_distance_across_A": "The shortest distance between an atom of the substrate and one of the film.", "interface_dipole_eV": "How far joining raises the film's levels against the substrate's, from where a common vacuum level puts them.", "standard_errors": "Rough allowances for tied endings, a field in a slab or charge in r²SCAN's bands. They aren't statistical, and leave out the method's own error."}, "search": ["the learned potential PET-MAD, with D3's dispersion, relaxed 32 placings of 2 pairs of endings, and has a work of separation of 0.72 J/m² for this one", "SrZnO₂ ends, before relaxing and in one cell of its face, in O, SrZn at 1.0 Å, O₂ at 2.4 Å", "Pt₃Te₄ ends, before relaxing and in one cell of its face, in Te, Pt at 1.2 Å, Pt at 2.7 Å"], "other_endings": ["in the same DFT with Pt₃Te₄ ending in Te, Pt at 1.4 Å, Te at 2.8 Å, which ranks 0.01 J/m² behind: electron barrier 1.69 eV, hole barrier 2.17 eV, dipole +0.36 eV and work of separation 0.62 J/m²", "another pair of endings ties with the first, in this ranking or in the potential's alone, so its values could have come first"], "bonding": "shortest distance across 2.95 Å (Te–O, the film's atom first); contacts within 1.17 times their covalent radii and 0.7 Å of both atoms' shortest: Te–Sr 10.4 per nm² at 3.66–3.83 Å", "structure": {"cell_A": [[-6.666, 0.0, 0.0], [-3.333, -5.791, 0.0], [0.0, 0.0, 48.0]], "symbols": "O Zn Sr O O Sr Zn O O Zn Sr O O Sr Zn O O Zn Sr O O Sr Zn O O Zn Sr O O Sr Zn O O Zn Sr O O Sr Zn O O Zn Sr O O Sr Zn O O Zn Sr O O Sr Zn O O Zn Sr O O Sr Zn O Te Pt Te Te Pt Pt Te Te Pt Te Te Pt Pt Te Te Pt Te Te Pt Pt Te", "substrate_atoms": 64, "positions_from_the_learned_potential_A": [[-4.17, -1.38, 7.24], [-5.83, -1.85, 7.94], [-4.17, -4.91, 8.19], [-5.83, -3.35, 9.24], [-5.83, -0.37, 9.56], [-4.17, -1.89, 10.68], [-5.83, -4.69, 10.8], [-4.16, -4.3, 11.78], [-5.83, -1.5, 12.67], [-4.17, -1.18, 13.68], [-5.83, -4.01, 13.7], [-4.17, -5.5, 14.95], [-4.17, -2.61, 15.12], [-5.83, -1.11, 16.38], [-4.17, -4.08, 16.39], [-5.83, -4.4, 17.41], [-4.17, -1.39, 18.32], [-5.83, -1.71, 19.34], [-4.17, -4.68, 19.36], [-5.83, -3.19, 20.61], [-5.83, -0.29, 20.78], [-4.17, -1.78, 22.04], [-5.83, -4.61, 22.05], [-4.17, -4.29, 23.07], [-5.83, -1.49, 23.96], [-4.17, -1.1, 24.94], [-5.83, -3.91, 25.05], [-4.16, -5.42, 26.19], [-4.17, -2.45, 26.48], [-5.83, -0.92, 27.6], [-4.17, -3.93, 27.77], [-5.84, -4.41, 28.44], [-0.83, -1.38, 7.24], [-2.5, -1.85, 7.94], [-7.5, -4.91, 8.19], [-2.5, -3.35, 9.24], [-2.5, -0.37, 9.56], [-7.5, -1.89, 10.68], [-9.16, -4.69, 10.8], [-7.5, -4.3, 11.78], [-2.5, -1.5, 12.67], [-0.83, -1.18, 13.68], [-2.5, -4.01, 13.7], [-7.5, -5.5, 14.95], [-7.5, -2.61, 15.12], [-2.5, -1.11, 16.38], [-7.5, -4.08, 16.39], [-9.17, -4.4, 17.41], [-0.83, -1.39, 18.32], [-2.5, -1.71, 19.34], [-7.5, -4.68, 19.36], [-2.5, -3.19, 20.61], [-2.5, -0.29, 20.78], [-7.5, -1.78, 22.04], [-9.17, -4.61, 22.05], [-7.5, -4.29, 23.07], [-2.5, -1.48, 23.96], [-0.83, -1.09, 24.94], [-2.51, -3.9, 25.04], [-7.51, -5.42, 26.19], [-7.5, -2.44, 26.47], [-2.5, -0.93, 27.59], [-7.51, -3.95, 27.72], [-9.17, -4.39, 28.49], [-0.75, -0.25, 40.76], [-6.31, -2.18, 39.27], [-5.2, -0.25, 37.8], [-0.76, -0.26, 34.98], [-6.33, -2.2, 33.63], [-1.89, -2.18, 32.15], [-0.77, -0.28, 30.81], [-7.42, -4.11, 40.76], [-2.98, -0.25, 39.27], [-5.2, -4.11, 37.8], [-7.42, -4.11, 35.02], [-2.99, -0.21, 33.64], [-5.21, -0.25, 32.14], [-7.43, -4.1, 30.87], [-4.08, -2.18, 40.76], [-2.98, -4.11, 39.27], [-1.87, -2.18, 37.8], [-4.09, -2.17, 34.96], [-2.96, -4.12, 33.66], [-5.19, -4.11, 32.13], [-4.11, -2.16, 30.77]], "relaxed_positions_A": [[-4.17, -1.38, 7.24], [-5.83, -1.85, 7.94], [-4.17, -4.91, 8.19], [-5.83, -3.35, 9.24], [-5.83, -0.37, 9.56], [-4.17, -1.89, 10.68], [-5.83, -4.69, 10.8], [-4.16, -4.3, 11.78], [-5.83, -1.5, 12.67], [-4.17, -1.18, 13.68], [-5.83, -4.01, 13.7], [-4.17, -5.5, 14.95], [-4.17, -2.61, 15.12], [-5.83, -1.11, 16.38], [-4.17, -4.08, 16.39], [-5.83, -4.4, 17.41], [-4.17, -1.39, 18.32], [-5.83, -1.71, 19.34], [-4.17, -4.68, 19.36], [-5.83, -3.19, 20.61], [-5.83, -0.29, 20.78], [-4.17, -1.78, 22.04], [-5.83, -4.61, 22.05], [-4.17, -4.29, 23.07], [-5.83, -1.51, 23.96], [-4.17, -1.11, 24.94], [-5.83, -3.92, 25.04], [-4.16, -5.43, 26.19], [-4.17, -2.46, 26.48], [-5.83, -0.93, 27.59], [-4.17, -3.95, 27.77], [-5.85, -4.44, 28.45], [-0.83, -1.38, 7.24], [-2.5, -1.85, 7.94], [-7.5, -4.91, 8.19], [-2.5, -3.35, 9.24], [-2.5, -0.37, 9.56], [-7.5, -1.89, 10.68], [-9.16, -4.69, 10.8], [-7.5, -4.3, 11.78], [-2.5, -1.5, 12.67], [-0.83, -1.18, 13.68], [-2.5, -4.01, 13.7], [-7.5, -5.5, 14.95], [-7.5, -2.61, 15.12], [-2.5, -1.11, 16.38], [-7.5, -4.08, 16.39], [-9.17, -4.4, 17.41], [-0.83, -1.39, 18.32], [-2.5, -1.71, 19.34], [-7.5, -4.68, 19.36], [-2.5, -3.19, 20.61], [-2.5, -0.29, 20.78], [-7.5, -1.78, 22.04], [-9.17, -4.61, 22.05], [-7.5, -4.29, 23.07], [-2.5, -1.5, 23.96], [-0.83, -1.1, 24.94], [-2.51, -3.91, 25.03], [-7.51, -5.43, 26.18], [-7.5, -2.45, 26.47], [-2.5, -0.94, 27.59], [-7.51, -3.97, 27.7], [-9.16, -4.4, 28.51], [-0.76, -0.23, 40.73], [-6.32, -2.16, 39.24], [-5.21, -0.23, 37.77], [-0.75, -0.26, 34.99], [-6.33, -2.21, 33.68], [-1.9, -2.17, 32.17], [-0.77, -0.28, 30.83], [-7.42, -4.09, 40.73], [-2.98, -0.23, 39.24], [-5.21, -4.09, 37.77], [-7.42, -4.11, 35.04], [-2.98, -0.21, 33.69], [-5.22, -0.26, 32.16], [-7.42, -4.1, 30.93], [-4.09, -2.16, 40.73], [-2.98, -4.09, 39.24], [-1.87, -2.16, 37.77], [-4.09, -2.17, 34.97], [-2.95, -4.12, 33.71], [-5.17, -4.11, 32.15], [-4.11, -2.16, 30.78]], "largest_force_eV_per_A": 0.027}, "run_times": ["structure search with the learned potential PET-MAD and D3 (85 atoms): 120 s on 16 vCPUs (AMD EPYC).", "r²SCAN+rVV10 potentials and edges of a bulk crystal in our DFT code (16 atoms): 10 s on 16 vCPUs (Intel Xeon).", "HSE06 band edges of a bulk crystal in our DFT code (16 atoms): 8 s on 16 vCPUs (AMD EPYC).", "r²SCAN+rVV10 relaxation of a slab in our DFT code, 5 runs (21 to 85 atoms): 32 to 250 s each on 16 vCPUs (AMD EPYC).", "r²SCAN+rVV10 single point of a slab in our DFT code, 5 runs (21 to 85 atoms): 19 to 241 s each on 16 vCPUs (AMD EPYC, Intel Xeon)."]}